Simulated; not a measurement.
{"property": "segregation of a dopant, solute or vacancy to a planar fault", "host": "Ta", "host_structure": "bcc", "fault": "top of the slip by 1/2[1 -1 1] on (1 1 0)", "guest": "Li on a site of Ta", "series": ["Guests on sites of Ta at the top of the slip by 1/2[1 -1 1] on (1 1 0) in bcc Ta"], "definition": "A segregation energy is that of the cell with the guest at a site, less that with it at the reference, 10.6 Å from the fault's middle. A negative one means that the fault binds the guest. The crystal has slipped by 0.50 of the vector, where its energy is highest, so a negative one lowers the barrier to slip.", "method": "r²SCAN, with plane waves and PAW, in a fixed periodic cell of 108 sites, in which the faults lie 21 Å apart and the guest 9.3 Å from its images. The learned potential PET-MAD, which knows no charge, relaxed 15 starts, with the guest or its neighbours pushed off each site. r²SCAN relaxed every atom, from each ideal site, keeping each start's symmetry, with each atomic plane's centre held sideways. The plane waves faded out smoothly about a cutoff of 330 eV, with Gaussian smearing of 0.2 eV, and energies are taken to zero width. It was relaxed on 4×3×1 k-points, and its energy is on 7×6×2 (generalised). The DFT code's search for lower electronic states ran on each final structure, on the coarser mesh, and included magnetic ones. PBEsol and RPBE repeated the main sites as single points on r²SCAN's structures, at 300 and 300 eV. The structures were scaled by 0.993 for PBEsol and 1.010 for RPBE, which brings the pure host to that functional's own volume. There is no spin–orbit coupling, and no vibration or temperature. Neighbours are listed out to 3.49 Å, or to 1.22 times the nearest one's distance if that is more.", "known_errors": "These segregation energies haven't been checked against measurements. Wider or longer cells, or denser k-meshes, moved the energies of ten substitutional solutes in nonmagnetic elemental metals by 0.005 eV (5%) on average, and at most by 0.02. Larger cells weren't tried in compounds. A search with three times the starts and no symmetry changed one of 13 cases drawn at random, none of them an interstitial, by over 0.01 eV. That was Ni in TiN, by 0.06, which can leave its site in several directions. A metal's expansion is an estimate, corrected by the finer mesh's stress and a guessed stiffness, and can differ by 0.05 Å from its relaxed structure's.", "segregation_energy_on_the_site_nearest_the_fault's_middle_eV": {"r2SCAN": -0.23, "PBEsol": -0.191, "RPBE": -0.194}, "agreement": "The methods agree on the sign. They span 0.039, or 19% of their mean size.", "sites": [{"height_ang": -1.24, "segregation_energy_eV": {"r2SCAN": -0.23, "PBEsol": -0.191, "RPBE": -0.194}, "r2SCAN": {"without_the_guest": {"neighbours_ang": "6 Ta at 2.863, 2 Ta at 2.870, 2 Ta at 3.305, 2 Ta at 3.312", "bader_charge_e": -0.02}, "neighbours_ang": "1 Ta at 2.801, 2 Ta at 2.820, 1 Ta at 2.829, 1 Ta at 2.859, 1 Ta at 2.872, 1 Ta at 2.888, 1 Ta at 2.899, 1 Ta at 3.283, 1 Ta at 3.296, 1 Ta at 3.329, 1 Ta at 3.346", "move_off_the_site_ang": 0.07, "bader_charge_e": 0.82, "segregation_on_the_coarser_mesh_eV": -0.224}}, {"height_ang": -3.59, "segregation_energy_eV": {"r2SCAN": -0.056, "PBEsol": -0.037, "RPBE": -0.047}, "r2SCAN": {"without_the_guest": {"neighbours_ang": "2 Ta at 2.848, 4 Ta at 2.862, 2 Ta at 2.870, 2 Ta at 3.292, 2 Ta at 3.305, 2 Ta at 3.312", "bader_charge_e": 0.02}, "neighbours_ang": "2 Ta at 2.841, 4 Ta at 2.847, 2 Ta at 2.855, 3 Ta at 3.327, 1 Ta at 3.332, 2 Ta at 3.338", "move_off_the_site_ang": 0.0, "bader_charge_e": 0.82, "segregation_on_the_coarser_mesh_eV": -0.057}}, {"height_ang": -5.91, "segregation_energy_eV": {"r2SCAN": 0.018}, "r2SCAN": {"without_the_guest": {"neighbours_ang": "2 Ta at 2.848, 4 Ta at 2.862, 2 Ta at 2.867, 2 Ta at 3.292, 4 Ta at 3.307", "bader_charge_e": 0.01}, "neighbours_ang": "2 Ta at 2.835, 5 Ta at 2.844, 1 Ta at 2.854, 4 Ta at 3.330, 1 Ta at 3.341, 1 Ta at 3.348", "move_off_the_site_ang": 0.02, "bader_charge_e": 0.82, "segregation_on_the_coarser_mesh_eV": 0.028}}, {"height_ang": -8.25, "segregation_energy_eV": {"r2SCAN": -0.011}, "r2SCAN": {"without_the_guest": {"neighbours_ang": "6 Ta at 2.862, 2 Ta at 2.867, 6 Ta at 3.306", "bader_charge_e": 0.0}, "neighbours_ang": "3 Ta at 2.848, 5 Ta at 2.855, 2 Ta at 3.333, 3 Ta at 3.341, 1 Ta at 3.349", "move_off_the_site_ang": 0.01, "bader_charge_e": 0.82, "segregation_on_the_coarser_mesh_eV": -0.005}}, {"height_ang": -10.59, "role": "the reference", "stands_at_eV": 0.0, "r2SCAN": {"without_the_guest": {"neighbours_ang": "8 Ta at 2.862, 6 Ta at 3.305", "bader_charge_e": 0.0}, "neighbours_ang": "6 Ta at 2.849, 2 Ta at 2.853, 6 Ta at 3.339", "move_off_the_site_ang": 0.0, "bader_charge_e": 0.82}}], "change_in_the_fault's_energy_for_each_percent_of_those_sites_mJ_per_m2": {"about": "It's an estimate for dilute guests spread at random, with no segregation. One part sums the energies on the 6 atomic planes of Ta nearest the fault, and is uncertain by about 1.4, from the reference alone. The other is from the fault's own stress, as each per cent changes the lattice by −0.055%, taken as alike along all axes.", "r2SCAN": -11.8, "its_parts": {"from_the_sites": -11.1, "from_the_lattice": -0.6}}, "relaxation_volume_at_the_reference_from_the_cell's_pressure_r2SCAN_ang3": -3.0, "clean_fault_r2SCAN": {"energy_mJ_per_m2": 765, "expansion_along_the_normal_ang": 0.14, "volume_for_each_site_ang3": 18.17}, "perfect_crystal_r2SCAN": {"space_group": "Im-3m (229)", "unstrained_cell_to_which_the_indices_refer": {"a_ang": 3.305, "b_ang": 3.305, "c_ang": 3.305, "alpha": 90.0, "beta": 90.0, "gamma": 90.0}, "bulk_modulus_at_fixed_shape_and_sites_GPa": 200}, "structures_r2SCAN": {"about": "The atoms are those nearest the guest, in Å from it, with z along the fault's normal.", "cell_ang": [[7.633, -5.397, 0.0], [1.908, 10.794, 0.0], [-1.431, 0.0, 21.175]], "at_a_height_of_-1.24_ang": ["Li 0.000 0.000 0.000", "Ta 0.918 -2.646 0.054", "Ta -0.929 2.660 0.060", "Ta -0.974 -1.328 -2.290", "Ta 0.963 1.352 -2.291", "Ta 2.858 0.012 0.037", "Ta -2.872 0.015 0.036", "Ta 1.410 0.046 2.520", "Ta -1.431 -0.017 2.521", "Ta 1.916 -1.354 -2.297", "Ta -1.924 1.377 -2.295", "Ta -1.944 -2.702 0.067", "Ta 1.931 2.732 0.065", "Ta -0.496 -2.721 2.556", "Ta 0.487 2.741 2.561", "Ta 2.358 -2.652 2.529", "Ta -2.372 2.685 2.532", "Ta -0.005 0.010 -4.601", "Ta -0.010 -4.024 -2.268", "Ta -0.004 4.047 -2.267", "Ta 3.811 1.357 -2.273", "Ta -3.823 -1.334 -2.274", "Ta 3.811 -2.686 0.074", "Ta -4.267 0.017 2.540", "Ta -3.349 -2.709 2.556", "Ta 3.339 2.727 2.557", "Ta 0.482 -1.334 4.874", "Ta -0.495 1.354 4.874"], "at_the_reference": ["Li 0.000 0.000 0.000", "Ta 2.847 -0.009 -0.002", "Ta -2.847 0.009 0.002", "Ta 0.954 1.344 -2.324", "Ta -0.954 -1.344 2.324", "Ta 0.952 1.343 2.326", "Ta -0.952 -1.343 -2.326", "Ta -0.956 2.688 0.001", "Ta 0.956 -2.688 -0.001", "Ta -1.926 1.365 -2.360", "Ta 1.928 2.724 0.000", "Ta -1.928 -2.724 0.000", "Ta 1.926 -1.365 2.360", "Ta -1.928 1.367 2.360", "Ta 1.928 -1.367 -2.360", "Ta -0.005 4.039 -2.325", "Ta 3.809 1.341 2.327", "Ta -3.809 -1.341 -2.327", "Ta 0.005 -4.039 2.325", "Ta -0.003 4.040 2.326", "Ta 3.810 1.343 -2.327", "Ta -3.810 -1.343 2.327", "Ta 0.003 -4.040 -2.326", "Ta 0.000 0.001 -4.663", "Ta 0.000 -0.001 4.663", "Ta 3.816 -2.699 0.000"]}, "run_times": ["r²SCAN relaxation of the perfect crystal, in the DFT code (1 atoms): 18 s on 8 vCPUs (AMD EPYC).", "r²SCAN single points of the perfect crystal, in the DFT code (9 atoms): 131 s on 8 vCPUs (AMD EPYC).", "r²SCAN relaxations and single points along a slip, in the DFT code (9 atoms): 742 s on 16 vCPUs (AMD EPYC).", "a search of a guest's sites and forms on the learned potential PET-MAD (108 atoms): 40 s on 16 vCPUs (AMD EPYC).", "r²SCAN runs of the wide cell without a guest, in the DFT code, 2 runs (108 atoms): 447 to 974 s each on 16 vCPUs (AMD EPYC, AMD EPYC 9755).", "r²SCAN relaxation and single point of a guest at one site, in the DFT code, 5 runs (108 atoms): 1,916 to 4,616 s each on 16 vCPUs (AMD EPYC, AMD EPYC 9755, Intel Xeon).", "PBEsol search for the perfect crystal's volume, in the DFT code (1 atoms): 7 s on 8 vCPUs (AMD EPYC).", "PBEsol single points on r²SCAN's structures, in the DFT code, 3 runs (108 atoms): 760 to 1,127 s each on 16 vCPUs (AMD EPYC, Intel Xeon 6975P-C).", "RPBE search for the perfect crystal's volume, in the DFT code (1 atoms): 6 s on 8 vCPUs (AMD EPYC).", "RPBE single points on r²SCAN's structures, in the DFT code, 3 runs (108 atoms): 830 to 3,733 s each on 16 vCPUs (AMD EPYC, Intel Xeon)."]}